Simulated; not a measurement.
{"material": "F-43m BN(100) on Fm-3m MgSe(100)", "family": "junctions of semiconductors and insulators", "design": {"substrate": "MgSe", "film": "BN F-43m", "fit": 1}, "method": "One abrupt interface between two stoichiometric slabs in vacuum, at 0 K, with the film strained to the substrate. Indices are on the axes of each space group's standard setting. Each crystal was relaxed beforehand in r²SCAN+rVV10 in VASP. The learned potential PET-MAD ranked its faces and endings, and with D3 chose the arrangement, and but for magnetic metals and some other magnets set the film's thinning and inner displacements and each slab's far face, which DFT holds as they are. r²SCAN+rVV10 in our DFT code (PAW, 480 eV, dipole correction) relaxed up to 6 Å on each side of the interface, and the same atoms of each slab alone, for up to three pairs of endings. The values are those of the pair whose joined cell has the lowest energy in that DFT, once their unlike far faces are allowed for. The joined cells have the same atoms, and what one far face costs more than another is taken from single points of the same method, on slabs as wide as one repeat of the ending, which have those far faces, as the potential relaxed them, under the same top. Band edges are those of the unstrained bulk crystals in HSE06, plus any spin–orbit shift, lined up by the atoms' potentials in each slab's middle, and followed to the interface along any field there. The spin–orbit shifts of MgSe are from r²SCAN in VASP.", "check_against_measurements": {"summary": "The valence offsets were compared with published measurements on 103 pairs, whatever face was measured, and the conduction offsets on 40, many of them derived from measured gaps. They were 0.91 and 0.93 eV off (root mean square). Half of the valence offsets were within 0.38 eV, but 19 missed by over 1 eV, and the worst by 3.9 eV. Sorted afterwards, those with a face that is said to be made neutral by a partly filled plane, or with a warning of a field, did no better than predicting no change, and those with a gap of over 6 eV were about 1.2 eV off. The work and the dipole are unchecked. About a fifth of the library was added after this comparison: most of its magnets, ordered alloys and semimetals, every crystal of over 24 atoms, and those with Pr, Nd or a noble gas.", "properties": {"valence offset": {"bar": "missed, with a mean error in a change of 0.92 eV, against a bar of 0.35 and 1.76 for predicting no change", "least_change_taken_as_resolved": "0.95 eV"}, "conduction offset": {"bar": "missed, with a mean error in a change of 0.70 eV, against a bar of 0.35 and 1.42 for predicting no change", "least_change_taken_as_resolved": "0.95 eV"}}}, "known_limit": "Our DFT code often warns that a k-mesh, which is shifted off Γ, lacks the crystal's symmetry. For 107 bulk crystals with that warning, the HSE06 gaps were within 0.1 eV of VASP's. Its effect on the slabs is untested.", "warnings": ["Nothing tests how far the two crystals would react in time, or whether this interface could be grown. Other faces, endings or oxygen contents can give very different values."], "caution": "Some of these results are doubtful; see the notes after them.", "substrate": {"formula": "MgSe", "space_group": "Fm-3m", "lattice_lengths_A": [5.451, 5.451, 5.451], "face": "(100)", "cells_in_the_ending": 1, "outer_planes_before_relaxing": "MgSe, MgSe at 2.7 Å", "on_the_relaxed_bare_face": "each element's outermost atom lies at a depth of 0.0 Å for Se and 0.2 Å for Mg", "hse06_gap_eV": 2.54, "r2scan_rvv10_gap_without_spin_orbit_coupling_eV": 2.47, "spin_orbit_coupling_included": true, "bare_ionisation_energy_eV": 5.51, "bare_electron_affinity_eV": 2.98}, "film": {"formula": "BN", "space_group": "F-43m", "lattice_lengths_A": [3.611, 3.611, 3.611], "face": "(100)", "cells_in_the_ending": 2, "outer_planes_before_relaxing": "B, N₂ at 0.9 Å, B₂ at 1.8 Å, N₂ at 2.7 Å", "on_the_relaxed_bare_face": "each element's outermost atom lies at a depth of 0.0 Å for B and 0.4 Å for N", "note": "The lattice lengths are the unstrained crystal's, and the bare levels the strained film's.", "hse06_gap_eV": 5.79, "r2scan_rvv10_gap_without_spin_orbit_coupling_eV": 4.96, "spin_orbit_coupling_included": false, "bare_ionisation_energy_eV": null, "bare_electron_affinity_eV": null}, "fit": "10 cells of BN(100) on 4 of MgSe(100), with [02-1] along [011], in 59.4 Å² and 216 atoms; the film is strained by −4.5% and −4.5% in the plane and +2.0% along its normal", "values": {"valence_offset_eV": null, "conduction_offset_eV": null, "work_of_separation_J_per_m2": null, "shortest_distance_across_A": 2.09, "interface_dipole_eV": null, "alignment": null}, "standard_errors": {}, "definitions": {"valence_offset_eV": "The film's valence edge less the substrate's.", "conduction_offset_eV": "The film's conduction edge less the substrate's.", "work_of_separation_J_per_m2": "The energy to part the interface into two relaxed slabs, with the film still strained.", "shortest_distance_across_A": "The shortest distance between an atom of the substrate and one of the film.", "interface_dipole_eV": "How far joining raises the film's levels against the substrate's, from where a common vacuum level puts them."}, "search": ["MgSe ends, before relaxing and in one cell of its face, in MgSe, MgSe at 2.7 Å", "BN(100) is made neutral by a partly filled outer plane, and ends, before relaxing and in 2 cells of its face, in B, N₂ at 0.9 Å, B₂ at 1.8 Å, N₂ at 2.7 Å"], "other_endings": null, "bonding": "shortest distance across 2.09 Å (N–Mg, the film's atom first); contacts within 1.17 times their covalent radii and 0.7 Å of both atoms' shortest: N–Mg 3.4 per nm² at 2.09–2.12 Å, B–Se 3.4 per nm² at 2.27–2.35 Å", "structure": {"cell_A": [[7.709, 0.0, 0.0], [0.0, 7.709, 0.0], [0.0, 0.0, 46.08]], "symbols": "Mg Se Mg Se Mg Se Mg Se Mg Se Mg Se Mg Se Mg Se Mg Se Mg Se Mg Se Mg Se Mg Se Mg Se Mg Se Mg Se Mg Se Mg Se Mg Se Mg Se Mg Se Mg Se Mg Se Mg Se Mg Se Mg Se Mg Se Mg Se B N N B B N N B B N N B B N N B B N N B B N N B B N N B B N N B B N N B B N N B B N N B B N N B B N N B B N N B B N N B B N N B B N N B B N N B B N N B B N N B B N N B B N N B B N N B B N N B B N N B B N N B B N N B B N N B B N N B B N N B B N N B B N N B B N N B B N N B B N N B B N N B B N N B B N N B B N N B B N N B", "substrate_atoms": 56, "positions_from_the_learned_potential_A": [[0.01, 3.85, 6.85], [1.93, 1.92, 6.64], [1.93, 1.93, 9.37], [7.71, 3.85, 9.48], [0.0, 3.85, 12.17], [1.93, 1.93, 12.17], [1.93, 1.93, 14.89], [0.0, 3.85, 14.89], [0.0, 3.85, 17.62], [1.93, 1.93, 17.62], [1.96, 1.87, 20.21], [7.66, 3.82, 20.54], [0.25, 7.5, 22.93], [1.69, 1.78, 23.46], [0.01, 7.71, 6.85], [1.93, 5.77, 6.64], [1.93, 5.78, 9.37], [7.71, 7.71, 9.48], [0.0, 7.71, 12.17], [1.93, 5.78, 12.17], [1.93, 5.78, 14.89], [0.0, 7.71, 14.89], [0.0, 7.71, 17.62], [1.93, 5.78, 17.62], [2.01, 5.81, 20.35], [7.7, 0.02, 20.38], [7.61, 3.97, 23.16], [2.11, 5.72, 23.09], [3.86, 3.85, 6.85], [5.79, 1.92, 6.64], [5.78, 1.93, 9.37], [3.85, 3.85, 9.48], [3.85, 3.85, 12.17], [5.78, 1.93, 12.17], [5.78, 1.93, 14.89], [3.85, 3.85, 14.89], [3.85, 3.85, 17.62], [5.78, 1.93, 17.62], [5.73, 1.91, 20.22], [3.86, 3.83, 20.38], [4.0, 0.03, 24.37], [5.44, 2.22, 23.43], [3.86, 7.71, 6.85], [5.79, 5.77, 6.64], [5.78, 5.78, 9.37], [3.85, 7.71, 9.48], [3.85, 7.71, 12.17], [5.78, 5.78, 12.17], [5.78, 5.78, 14.89], [3.85, 7.71, 14.89], [3.85, 7.71, 17.62], [5.78, 5.78, 17.62], [5.75, 5.84, 20.23], [3.89, 0.03, 20.39], [3.49, 3.65, 22.96], [5.97, 6.11, 23.48], [7.13, 1.6, 39.44], [5.98, 5.86, 39.02], [6.74, 0.41, 39.03], [7.13, 5.45, 38.1], [0.2, 0.05, 38.1], [7.51, 6.61, 37.17], [5.21, 7.37, 37.17], [7.13, 1.59, 36.25], [6.36, 6.99, 36.25], [5.98, 5.83, 35.34], [6.75, 0.44, 35.34], [7.13, 5.45, 34.42], [0.19, 0.05, 34.42], [7.52, 6.6, 33.5], [5.21, 7.38, 33.5], [7.13, 1.59, 32.58], [6.36, 6.99, 32.58], [5.98, 5.83, 31.66], [6.75, 0.44, 31.66], [5.59, 0.82, 30.74], [0.19, 0.05, 30.74], [7.52, 6.6, 29.82], [5.21, 7.38, 29.82], [7.13, 1.58, 28.91], [6.36, 6.99, 28.9], [5.96, 5.83, 27.97], [6.74, 0.43, 28.0], [5.61, 0.81, 27.05], [0.18, 0.05, 27.04], [7.5, 6.61, 26.15], [5.22, 7.38, 26.08], [6.34, 6.82, 25.43], [0.96, 6.22, 39.44], [7.53, 2.77, 39.02], [0.57, 5.04, 39.03], [0.97, 2.36, 38.1], [1.74, 4.68, 38.1], [1.35, 3.52, 37.17], [6.75, 4.29, 37.17], [0.97, 6.22, 36.25], [0.2, 3.91, 36.25], [7.52, 2.75, 35.34], [0.58, 5.06, 35.34], [0.97, 2.36, 34.42], [1.74, 4.68, 34.42], [1.35, 3.52, 33.5], [6.75, 4.29, 33.5], [0.97, 6.22, 32.58], [0.19, 3.91, 32.58], [7.52, 2.75, 31.66], [0.58, 5.06, 31.66], [7.13, 5.45, 30.74], [1.74, 4.68, 30.74], [1.35, 3.52, 29.82], [6.75, 4.29, 29.82], [0.97, 6.23, 28.91], [0.19, 3.91, 28.91], [7.53, 2.74, 28.02], [0.57, 5.07, 28.0], [7.14, 5.48, 27.05], [1.73, 4.68, 27.11], [1.38, 3.51, 26.19], [6.74, 4.28, 26.17], [0.21, 3.89, 25.73], [4.05, 0.05, 39.44], [2.9, 4.32, 39.02], [3.66, 6.58, 39.03], [4.05, 3.91, 38.1], [4.82, 6.22, 38.1], [4.43, 5.06, 37.17], [2.13, 5.83, 37.17], [4.05, 0.05, 36.25], [3.28, 5.45, 36.25], [2.89, 4.29, 35.34], [3.66, 6.6, 35.34], [4.05, 3.91, 34.42], [4.82, 6.22, 34.42], [4.43, 5.06, 33.5], [2.12, 5.83, 33.5], [4.05, 0.05, 32.58], [3.28, 5.45, 32.58], [2.89, 4.29, 31.66], [3.66, 6.6, 31.66], [2.51, 6.99, 30.74], [4.82, 6.22, 30.74], [4.43, 5.06, 29.82], [2.12, 5.83, 29.82], [4.05, 0.06, 28.89], [3.28, 5.45, 28.89], [2.9, 4.28, 27.99], [3.66, 6.63, 27.96], [2.47, 7.03, 27.04], [4.82, 6.24, 27.03], [4.42, 5.06, 26.12], [2.08, 5.84, 26.2], [3.21, 5.39, 25.7], [5.59, 4.68, 39.44], [4.44, 1.23, 39.02], [5.2, 3.5, 39.03], [5.59, 0.82, 38.1], [6.36, 3.14, 38.1], [5.97, 1.98, 37.17], [3.67, 2.75, 37.17], [5.59, 4.68, 36.25], [4.82, 2.36, 36.25], [4.43, 1.21, 35.34], [5.21, 3.52, 35.34], [5.59, 0.82, 34.42], [6.36, 3.14, 34.42], [5.98, 1.98, 33.5], [3.66, 2.75, 33.5], [5.59, 4.68, 32.58], [4.82, 2.36, 32.58], [4.43, 1.21, 31.66], [5.21, 3.52, 31.66], [4.05, 3.91, 30.74], [6.36, 3.14, 30.74], [5.98, 1.98, 29.82], [3.66, 2.75, 29.82], [5.59, 4.68, 28.9], [4.82, 2.36, 28.89], [4.43, 1.19, 27.96], [5.21, 3.53, 28.0], [4.07, 3.87, 27.03], [6.36, 3.1, 27.1], [6.0, 1.98, 26.25], [3.75, 2.74, 26.08], [4.96, 2.39, 25.44], [2.5, 3.14, 39.44], [1.36, 7.4, 39.02], [2.11, 1.95, 39.03], [2.51, 6.99, 38.1], [3.28, 1.59, 38.1], [2.89, 0.44, 37.17], [0.59, 1.21, 37.17], [2.51, 3.14, 36.25], [1.74, 0.82, 36.25], [1.35, 7.38, 35.34], [2.12, 1.98, 35.34], [2.51, 6.99, 34.42], [3.28, 1.59, 34.42], [2.89, 0.44, 33.5], [0.58, 1.21, 33.5], [2.51, 3.14, 32.58], [1.74, 0.82, 32.58], [1.35, 7.38, 31.66], [2.12, 1.98, 31.66], [0.97, 2.36, 30.74], [3.28, 1.59, 30.74], [2.89, 0.44, 29.82], [0.58, 1.21, 29.82], [2.51, 3.13, 28.9], [1.74, 0.82, 28.89], [1.34, 7.38, 27.99], [2.15, 1.98, 27.97], [0.96, 2.34, 27.09], [3.3, 1.61, 26.99], [2.83, 0.45, 26.05], [0.56, 1.21, 26.2], [1.69, 1.02, 25.44]], "relaxed_positions_A": [[0.01, 3.85, 6.85], [1.93, 1.92, 6.64], [1.93, 1.93, 9.37], [7.71, 3.85, 9.48], [0.0, 3.85, 12.17], [1.93, 1.93, 12.17], [1.93, 1.93, 14.89], [0.0, 3.85, 14.89], [0.0, 3.85, 17.62], [1.93, 1.93, 17.62], [1.96, 1.88, 20.33], [7.67, 3.83, 20.4], [0.15, 7.58, 22.93], [1.78, 1.82, 23.3], [0.01, 7.71, 6.85], [1.93, 5.77, 6.64], [1.93, 5.78, 9.37], [7.71, 7.71, 9.48], [0.0, 7.71, 12.17], [1.93, 5.78, 12.17], [1.93, 5.78, 14.89], [0.0, 7.71, 14.89], [0.0, 7.71, 17.62], [1.93, 5.78, 17.62], [1.98, 5.8, 20.38], [7.69, 0.03, 20.33], [7.64, 3.88, 23.01], [2.01, 5.71, 23.04], [3.86, 3.85, 6.85], [5.79, 1.92, 6.64], [5.78, 1.93, 9.37], [3.85, 3.85, 9.48], [3.85, 3.85, 12.17], [5.78, 1.93, 12.17], [5.78, 1.93, 14.89], [3.85, 3.85, 14.89], [3.85, 3.85, 17.62], [5.78, 1.93, 17.62], [5.7, 1.91, 20.36], [3.85, 3.85, 20.37], [4.07, -0.04, 24.3], [5.57, 2.04, 23.22], [3.86, 7.71, 6.85], [5.79, 5.77, 6.64], [5.78, 5.78, 9.37], [3.85, 7.71, 9.48], [3.85, 7.71, 12.17], [5.78, 5.78, 12.17], [5.78, 5.78, 14.89], [3.85, 7.71, 14.89], [3.85, 7.71, 17.62], [5.78, 5.78, 17.62], [5.74, 5.85, 20.38], [3.85, 0.01, 20.29], [3.67, 3.74, 23.05], [5.91, 5.95, 23.26], [7.19, 1.58, 39.39], [6.04, 5.85, 38.97], [6.8, 0.4, 38.97], [7.19, 5.44, 38.05], [0.26, 0.04, 38.05], [7.57, 6.59, 37.12], [5.27, 7.36, 37.12], [7.19, 1.58, 36.2], [6.42, 6.98, 36.2], [6.04, 5.82, 35.29], [6.81, 0.43, 35.29], [7.19, 5.44, 34.37], [0.25, 0.04, 34.37], [7.58, 6.59, 33.45], [5.26, 7.36, 33.45], [7.19, 1.58, 32.53], [6.42, 6.98, 32.53], [6.04, 5.82, 31.61], [6.81, 0.43, 31.61], [5.65, 0.81, 30.68], [0.25, 0.04, 30.68], [7.58, 6.59, 29.76], [5.26, 7.36, 29.76], [7.19, 1.58, 28.85], [6.42, 6.98, 28.84], [6.03, 5.82, 27.92], [6.81, 0.42, 27.93], [5.67, 0.81, 27.0], [0.25, 0.05, 26.99], [7.58, 6.6, 26.07], [5.28, 7.37, 26.01], [6.42, 6.84, 25.44], [1.02, 6.21, 39.39], [7.59, 2.76, 38.97], [0.63, 5.03, 38.97], [1.03, 2.35, 38.05], [1.8, 4.67, 38.05], [1.4, 3.51, 37.12], [6.81, 4.28, 37.12], [1.03, 6.21, 36.2], [0.26, 3.9, 36.2], [7.58, 2.74, 35.29], [0.64, 5.05, 35.29], [1.02, 2.35, 34.37], [1.8, 4.67, 34.37], [1.41, 3.51, 33.45], [6.81, 4.28, 33.45], [1.02, 6.21, 32.53], [0.25, 3.9, 32.53], [7.58, 2.74, 31.61], [0.64, 5.05, 31.61], [7.19, 5.44, 30.68], [1.8, 4.67, 30.68], [1.41, 3.51, 29.76], [6.81, 4.28, 29.76], [1.03, 6.22, 28.85], [0.25, 3.89, 28.86], [7.58, 2.73, 27.95], [0.63, 5.06, 27.95], [7.2, 5.45, 27.0], [1.79, 4.67, 27.05], [1.44, 3.5, 26.13], [6.8, 4.27, 26.09], [0.27, 3.89, 25.69], [4.11, 0.04, 39.39], [2.96, 4.3, 38.97], [3.72, 6.57, 38.97], [4.11, 3.89, 38.05], [4.88, 6.21, 38.05], [4.49, 5.05, 37.12], [2.19, 5.82, 37.12], [4.11, 0.04, 36.2], [3.34, 5.44, 36.2], [2.95, 4.28, 35.29], [3.72, 6.59, 35.29], [4.11, 3.9, 34.37], [4.88, 6.21, 34.37], [4.49, 5.05, 33.45], [2.18, 5.82, 33.45], [4.11, 0.04, 32.53], [3.34, 5.44, 32.53], [2.95, 4.28, 31.61], [3.72, 6.59, 31.61], [2.57, 6.98, 30.68], [4.88, 6.21, 30.68], [4.49, 5.05, 29.76], [2.18, 5.82, 29.76], [4.11, 0.04, 28.84], [3.34, 5.44, 28.84], [2.96, 4.26, 27.94], [3.72, 6.61, 27.9], [2.54, 7.0, 26.99], [4.88, 6.22, 26.98], [4.48, 5.05, 26.06], [2.14, 5.82, 26.14], [3.27, 5.36, 25.65], [5.65, 4.67, 39.39], [4.5, 1.22, 38.97], [5.26, 3.48, 38.97], [5.65, 0.81, 38.05], [6.42, 3.12, 38.05], [6.03, 1.97, 37.12], [3.73, 2.74, 37.12], [5.65, 4.67, 36.2], [4.88, 2.35, 36.2], [4.49, 1.2, 35.29], [5.26, 3.51, 35.29], [5.65, 0.81, 34.37], [6.42, 3.12, 34.37], [6.04, 1.97, 33.45], [3.72, 2.74, 33.45], [5.65, 4.67, 32.53], [4.88, 2.35, 32.53], [4.49, 1.2, 31.61], [5.26, 3.51, 31.61], [4.11, 3.9, 30.68], [6.42, 3.12, 30.68], [6.04, 1.97, 29.76], [3.72, 2.74, 29.76], [5.65, 4.67, 28.85], [4.87, 2.35, 28.84], [4.49, 1.18, 27.9], [5.26, 3.52, 27.93], [4.12, 3.87, 26.99], [6.42, 3.1, 27.04], [6.07, 1.97, 26.16], [3.78, 2.74, 26.0], [4.99, 2.38, 25.48], [2.56, 3.13, 39.39], [1.42, 7.39, 38.97], [2.17, 1.94, 38.97], [2.57, 6.98, 38.05], [3.34, 1.58, 38.05], [2.95, 0.43, 37.12], [0.65, 1.19, 37.12], [2.57, 3.12, 36.2], [1.8, 0.81, 36.2], [1.41, 7.36, 35.29], [2.18, 1.97, 35.29], [2.57, 6.98, 34.37], [3.34, 1.58, 34.37], [2.95, 0.43, 33.45], [0.64, 1.2, 33.45], [2.57, 3.12, 32.53], [1.8, 0.81, 32.53], [1.41, 7.36, 31.61], [2.18, 1.97, 31.61], [1.02, 2.35, 30.68], [3.34, 1.58, 30.68], [2.95, 0.43, 29.76], [0.64, 1.2, 29.76], [2.57, 3.11, 28.85], [1.8, 0.81, 28.84], [1.41, 7.37, 27.93], [2.2, 1.97, 27.91], [1.02, 2.33, 27.02], [3.35, 1.59, 26.94], [2.9, 0.43, 25.97], [0.63, 1.2, 26.11], [1.75, 0.97, 25.4]], "largest_force_eV_per_A": 0.152}, "notes_on_the_results": {"warnings": ["BN's bare levels, and so the dipole, are those of its partly filled plane, and may be far from a real surface's. So may the line-up, where the crystals hardly bond.", "The joined cell has rearranged, moving an atom of Mg in MgSe by 1.3 Å, and another search could end elsewhere.", "The comparison with measurements ranked the pairs of endings by their works of separation less the learned potential's costs of cutting their faces, and wasn't repeated with this ranking."], "why_null": "Values of bare_ionisation_energy_eV, bare_electron_affinity_eV, valence_offset_eV, conduction_offset_eV, work_of_separation_J_per_m2, interface_dipole_eV, alignment and other_endings that aren't known to be sound are left out."}, "run_times": ["structure search with the learned potential PET-MAD and D3 (216 atoms): 1,082 s on 16 vCPUs (AMD EPYC).", "r²SCAN+rVV10 potentials and edges of a bulk crystal in our DFT code, 2 runs (2 atoms): 5 s each on 16 vCPUs (AMD EPYC).", "HSE06 band edges of a bulk crystal in our DFT code, 2 runs (2 atoms): 6 s each on 16 vCPUs (AMD EPYC).", "r²SCAN+rVV10 relaxation of a slab in our DFT code, 5 runs (56 to 216 atoms): 56 to 2,060 s each on 16 vCPUs (Intel Xeon).", "r²SCAN+rVV10 single point of a slab in our DFT code, 5 runs (56 to 216 atoms): 69 to 490 s each on 16 vCPUs (Intel Xeon).", "r²SCAN+rVV10 single points of two or three slabs that differ in their far faces, for the ranking, in our DFT code (32 to 36 atoms): 29 s on 16 vCPUs (Intel Xeon).", "HSE06 band edges of MgSe, at listed points and over the zone, in our DFT code (2 atoms): 5 s on 16 vCPUs (AMD EPYC).", "HSE06 band edges of BN, at listed points and over the zone, in our DFT code (2 atoms): 7 s on 16 vCPUs (AMD EPYC)."]}